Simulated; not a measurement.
{"series": "Pairs of a vacancy of C with a defect on a site of C in 3C-SiC, at the charge 0", "what_changes": "the partner", "about": "These values are gathered from the members' own records, and the series may have further members that aren't given here. A pair of members is compared in the methods that have both. The methods disagree on it if two put it in opposite orders, each by more than any stated margin, and it's otherwise too close to tell if one is within that margin. Signs are counted likewise. A percentage is null where the mean size is within the margin. Agreement between methods doesn't show that they're right.", "quantities": [{"quantity": "the relaxation volume, in Å³", "methods_and_checks": ["Plane-wave PAW DFT, from supercells' stresses, with each method on its own lattice. Against measurements, and as a share of their mean size, HSE06 missed the volumes of 12 dopants in Si, Ge, GaAs and diamond by 20% on average, the pressure shifts of 16 levels in Si, Ge, GaAs and InP by 19%, and the traceless dipoles of 6 defects in Si and diamond by 26%, with every clear sign right. Most of those levels' shifts are largely the band's own. No other host was checked, and so no oxide or nitride."], "members": [{"member": "B on a site of C", "HSE06": 3.1, "DD-r²SCAN": 3.4, "r²SCAN": 3.5}, {"member": "N on a site of C", "HSE06": -2.9, "DD-r²SCAN": -2.6, "r²SCAN": -2.6}, {"member": "O on a site of C", "HSE06": -1.8, "DD-r²SCAN": -1.5, "r²SCAN": -1.3}, {"member": "a vacancy of C", "HSE06": -2.5, "DD-r²SCAN": -1.9, "r²SCAN": -1.8}], "agreement": {"margin": 0.7, "all methods": {"on_each_member's_sign": {"agree": 4, "disagree": 0}, "on_each_pair's_order": {"agree": 4, "disagree": 0, "too_close_to_tell": 2}}, "DD-r²SCAN against HSE06": {"on_each_member's_sign": {"agree": 4, "disagree": 0}, "on_each_pair's_order": {"agree": 4, "disagree": 0, "too_close_to_tell": 2}, "mean_difference": 0.375, "mean_absolute_difference_as_percent_of_the_mean_size": 14.6, "mean_absolute_difference_in_changes_between_members_as_percent_of_their_mean_size": 4.8}, "r²SCAN against HSE06": {"on_each_member's_sign": {"agree": 4, "disagree": 0}, "on_each_pair's_order": {"agree": 4, "disagree": 0, "too_close_to_tell": 2}, "mean_difference": 0.475, "mean_absolute_difference_as_percent_of_the_mean_size": 18.4, "mean_absolute_difference_in_changes_between_members_as_percent_of_their_mean_size": 7.0}}}]}